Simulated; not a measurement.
{"material": "Fm-3m BaO(100) on P-4m2 AlInAs₂(001) [zincblende (100)]", "family": "junctions of semiconductors and insulators", "design": {"substrate": "AlInAs2", "film": "BaO", "fit": 1}, "method": "One abrupt interface between two stoichiometric slabs in vacuum, at 0 K, with the film strained to the substrate. Indices are on the axes of each space group's standard setting. Each crystal was relaxed beforehand in r²SCAN+rVV10 in VASP. The learned potential PET-MAD ranked its faces and endings, and with D3 chose the arrangement, and but for magnetic metals and some other magnets set the film's thinning and inner displacements and each slab's far face, which DFT holds as they are. r²SCAN+rVV10 in our DFT code (PAW, 480 eV, dipole correction) relaxed up to 6 Å on each side of the interface, and the same atoms of each slab alone, for up to three pairs of endings. The values are those of the pair with the highest work of separation less the cost of its two cuts, which is the potential's less what the bare slabs gain in DFT. Band edges are those of the unstrained bulk crystals in HSE06, plus any spin–orbit shift from r²SCAN in VASP, lined up by the atoms' potentials in each slab's middle, and followed to the interface along any field there.", "check_against_measurements": {"summary": "The valence offsets were compared with published measurements on 103 pairs, whatever face was measured, and the conduction offsets on 40, many of them derived from measured gaps. They were 0.91 and 0.93 eV off (root mean square). Half of the valence offsets were within 0.38 eV, but 19 missed by over 1 eV, and the worst by 3.9 eV. Sorted afterwards, those with a face that is said to be made neutral by a partly filled plane, or with a warning of a field, did no better than predicting no change, and those with a gap of over 6 eV were about 1.2 eV off. The work and the dipole are unchecked. About a fifth of the library was added after this comparison: most of its magnets, ordered alloys and semimetals, every crystal of over 24 atoms, and those with Pr, Nd or a noble gas.", "properties": {"valence offset": {"bar": "missed, with a mean error in a change of 0.92 eV, against a bar of 0.35 and 1.76 for predicting no change", "least_change_taken_as_resolved": "0.95 eV"}, "conduction offset": {"bar": "missed, with a mean error in a change of 0.70 eV, against a bar of 0.35 and 1.42 for predicting no change", "least_change_taken_as_resolved": "0.95 eV"}}}, "warnings": ["Under this face, AlInAs₂'s ordered cell has planes with unlike shares of In and Al, where a random alloy's are alike. So its bare levels and the values belong to this ordering and ending, and needn't be the alloy's.", "AlInAs₂ is a small ordered cell, which stands for a crystal whose mixed atoms are usually disordered. Its gap and band edges may differ from a random one's by a few tenths of an eV.", "Nothing tests how far the two crystals would react in time, or whether this interface could be grown. Other faces, endings or oxygen contents can give very different values."], "caution": "Some of these results are doubtful; see the notes after them.", "substrate": {"formula": "AlInAs2", "space_group": "P-4m2", "lattice_lengths_A": [4.14, 4.14, 5.898], "face": "(001)", "cells_in_the_ending": 2, "outer_planes_before_relaxing": "In, As₂ at 1.6 Å, Al₂ at 2.9 Å", "on_the_relaxed_bare_face": "each element's outermost atom lies at a depth of 0.0 Å for In, 0.3 Å for As and 1.7 Å for Al", "hse06_gap_eV": 1.4, "r2scan_rvv10_gap_without_spin_orbit_coupling_eV": 1.22, "spin_orbit_coupling_included": true, "bare_ionisation_energy_eV": 4.9, "bare_electron_affinity_eV": 3.5}, "film": {"formula": "BaO", "space_group": "Fm-3m", "lattice_lengths_A": [5.516, 5.516, 5.516], "face": "(100)", "cells_in_the_ending": 1, "outer_planes_before_relaxing": "BaO, BaO at 2.8 Å", "on_the_relaxed_bare_face": "each element's outermost atom lies at a depth of 0.0 Å for Ba and 0.1 Å for O", "note": "The lattice lengths are the unstrained crystal's, and the bare levels the strained film's.", "hse06_gap_eV": 3.23, "r2scan_rvv10_gap_without_spin_orbit_coupling_eV": 2.27, "spin_orbit_coupling_included": true, "bare_ionisation_energy_eV": 4.07, "bare_electron_affinity_eV": 0.85}, "fit": "9 cells of BaO(100) on 8 of AlInAs₂(001), with [01-1] along [110], in 137.1 Å² and 254 atoms; the film is strained by +0.1% and +0.1% in the plane and +0.2% along its normal", "values": {"valence_offset_eV": -1.37, "conduction_offset_eV": 0.46, "work_of_separation_J_per_m2": 0.81, "shortest_distance_across_A": 2.1, "interface_dipole_eV": -2.2, "alignment": "straddling (type I), with the lower conduction edge in AlInAs₂ and the higher valence edge in AlInAs₂"}, "standard_errors": {}, "definitions": {"valence_offset_eV": "The film's valence edge less the substrate's.", "conduction_offset_eV": "The film's conduction edge less the substrate's.", "work_of_separation_J_per_m2": "The energy to part the interface into two relaxed slabs, with the film still strained.", "shortest_distance_across_A": "The shortest distance between an atom of the substrate and one of the film.", "interface_dipole_eV": "How far joining raises the film's levels against the substrate's, from where a common vacuum level puts them."}, "search": ["the learned potential PET-MAD, with D3's dispersion, relaxed 32 placings, and has a work of separation of 0.83 J/m² for this one", "AlInAs₂(001) is made neutral by a partly filled outer plane, and ends, before relaxing and in 2 cells of its face, in In, As₂ at 1.6 Å, Al₂ at 2.9 Å", "BaO ends, before relaxing and in one cell of its face, in BaO, BaO at 2.8 Å", "AlInAs₂'s indices are on its ordered cell's axes, and its (001) is the (100) face of its parent zincblende"], "other_endings": [], "bonding": "shortest distance across 2.10 Å (O–In, the film's atom first); contacts within 1.17 times their covalent radii and 0.7 Å of both atoms' shortest: O–In 2.2 per nm² at 2.10 Å, Ba–As 5.8 per nm² at 3.35–3.68 Å, Ba–In 0.7 per nm² at 3.76 Å", "structure": {"cell_A": [[8.28, 8.28, 0.0], [-8.28, 8.28, 0.0], [0.0, 0.0, 53.76]], "symbols": "In As As Al Al As As In In As As Al Al As As In In As As Al Al As As In In As As Al Al As As In In As As Al Al As As In In As As Al Al As As In In As As Al Al As As In In As As Al Al As As In In As As Al Al As As In In As As Al Al As As In In As As Al Al As As In In As As Al Al As As In In As As Al Al As As In In As As Al Al As As In In As As Al Al As As In In As As Al Al As As In Ba O Ba O Ba O Ba O Ba O Ba O Ba O Ba O Ba O Ba O Ba O Ba O Ba O Ba O Ba O Ba O Ba O Ba O Ba O Ba O Ba O Ba O Ba O Ba O Ba O Ba O Ba O Ba O Ba O Ba O Ba O Ba O Ba O Ba O Ba O Ba O Ba O Ba O Ba O Ba O Ba O Ba O Ba O Ba O Ba O Ba O Ba O Ba O Ba O Ba O Ba O Ba O Ba O Ba O Ba O Ba O Ba O Ba O Ba O Ba O Ba O Ba O Ba O", "substrate_atoms": 128, "positions_from_the_learned_potential_A": [[-0.0, 0.01, 6.58], [0.0, 5.82, 6.78], [-0.0, 2.47, 6.78], [-6.21, 10.35, 8.21], [2.07, 6.21, 8.21], [2.09, 4.14, 9.58], [-2.09, 4.14, 9.58], [0.0, 0.0, 11.18], [0.0, 4.14, 11.18], [0.0, 6.21, 12.78], [0.0, 2.07, 12.78], [2.07, 2.07, 14.13], [2.07, 6.21, 14.13], [2.07, 4.14, 15.47], [-2.07, 4.14, 15.47], [0.0, 0.0, 17.08], [0.0, 4.14, 17.08], [0.0, 6.21, 18.68], [0.0, 2.07, 18.68], [2.07, 2.07, 20.02], [2.07, 6.21, 20.02], [2.07, 4.14, 21.37], [-2.07, 4.14, 21.37], [0.0, 0.0, 22.97], [0.0, 4.14, 22.97], [0.07, 6.21, 24.58], [0.07, 2.07, 24.58], [-6.2, 10.31, 26.05], [2.08, 6.25, 26.06], [2.23, 4.14, 27.43], [-2.55, 4.14, 27.14], [-0.26, 4.12, 28.21], [-4.14, 4.15, 6.58], [-4.14, 9.96, 6.78], [-4.14, 6.61, 6.78], [-2.07, 6.21, 8.21], [-2.07, 10.35, 8.21], [-2.05, 8.28, 9.58], [-6.23, 8.28, 9.58], [-4.14, 4.14, 11.18], [-4.14, 8.28, 11.18], [-4.14, 10.35, 12.78], [-4.14, 6.21, 12.78], [-2.07, 6.21, 14.13], [-2.07, 10.35, 14.13], [-2.07, 8.28, 15.47], [-6.21, 8.28, 15.47], [-4.14, 4.14, 17.08], [-4.14, 8.28, 17.08], [-4.14, 10.35, 18.68], [-4.14, 6.21, 18.68], [-2.07, 6.21, 20.02], [-2.07, 10.35, 20.02], [-2.07, 8.28, 21.37], [-6.21, 8.28, 21.37], [-4.14, 4.14, 22.97], [-4.14, 8.28, 22.97], [-4.2, 10.33, 24.58], [-4.12, 6.23, 24.52], [-2.04, 6.23, 25.84], [-2.2, 10.29, 25.98], [-1.69, 8.22, 27.31], [-6.4, 8.18, 27.42], [-3.99, 7.52, 28.16], [4.14, 4.15, 6.58], [4.14, 9.96, 6.78], [4.14, 6.61, 6.78], [-2.07, 14.49, 8.21], [6.21, 10.35, 8.21], [6.23, 8.28, 9.58], [2.05, 8.28, 9.58], [4.14, 4.14, 11.18], [4.14, 8.28, 11.18], [4.14, 10.35, 12.78], [4.14, 6.21, 12.78], [6.21, 6.21, 14.13], [6.21, 10.35, 14.13], [6.21, 8.28, 15.47], [2.07, 8.28, 15.47], [4.14, 4.14, 17.08], [4.14, 8.28, 17.08], [4.14, 10.35, 18.68], [4.14, 6.21, 18.68], [6.21, 6.21, 20.02], [6.21, 10.35, 20.02], [6.21, 8.28, 21.37], [2.07, 8.28, 21.37], [4.14, 4.14, 22.97], [4.14, 8.28, 22.97], [4.16, 10.33, 24.52], [4.08, 6.23, 24.59], [6.09, 6.28, 25.98], [-2.04, 2.06, 25.84], [6.59, 8.34, 27.31], [1.88, 8.38, 27.43], [4.29, 9.02, 28.18], [-0.0, 8.29, 6.58], [0.0, 14.1, 6.78], [-0.0, 10.75, 6.78], [2.07, 10.35, 8.21], [2.07, 14.49, 8.21], [2.09, 12.42, 9.58], [-2.09, 12.42, 9.58], [0.0, 8.28, 11.18], [0.0, 12.42, 11.18], [0.0, 14.49, 12.78], [-0.0, 10.35, 12.78], [2.07, 10.35, 14.13], [-6.21, 6.21, 14.13], [2.07, 12.42, 15.47], [-2.07, 12.42, 15.47], [0.0, 8.28, 17.08], [0.0, 12.42, 17.08], [0.0, 14.49, 18.68], [-0.0, 10.35, 18.68], [2.07, 10.35, 20.02], [-6.21, 6.21, 20.02], [2.07, 12.42, 21.37], [-2.07, 12.42, 21.37], [0.0, 8.28, 22.97], [0.0, 12.42, 22.97], [-0.04, 14.45, 24.63], [-0.04, 10.39, 24.64], [2.14, 10.32, 25.91], [-6.15, 6.25, 25.9], [2.44, 12.42, 27.31], [-2.5, 12.42, 27.4], [-0.04, 12.42, 26.93], [-0.84, 12.4, 47.18], [-0.85, 9.63, 47.04], [-0.84, 9.65, 44.45], [-0.85, 12.4, 44.51], [-0.84, 12.41, 41.67], [-0.84, 9.65, 41.67], [-0.84, 9.65, 38.91], [-0.84, 12.41, 38.91], [-0.84, 12.41, 36.15], [-0.84, 9.65, 36.15], [-0.85, 9.64, 33.41], [-0.85, 12.41, 33.4], [-3.56, 9.87, 30.59], [-0.89, 9.67, 30.86], [-6.36, 6.88, 47.18], [1.91, 12.39, 47.04], [1.92, 12.41, 44.45], [-6.37, 6.88, 44.51], [-6.36, 6.89, 41.67], [1.92, 12.41, 41.67], [1.92, 12.41, 38.91], [-6.36, 6.89, 38.91], [-6.36, 6.89, 36.15], [1.92, 12.41, 36.15], [1.93, 12.41, 33.42], [-6.32, 6.88, 33.35], [-0.82, 12.43, 30.63], [1.92, 12.39, 30.9], [-3.6, 9.64, 47.18], [-3.61, 6.87, 47.04], [-3.6, 6.89, 44.45], [-3.61, 9.64, 44.51], [-3.6, 9.65, 41.67], [-3.6, 6.89, 41.67], [-3.6, 6.89, 38.91], [-3.6, 9.65, 38.91], [-3.6, 9.65, 36.15], [-3.6, 6.89, 36.15], [-3.6, 6.89, 33.28], [-3.6, 9.61, 33.27], [-6.52, 6.85, 30.57], [-3.8, 6.88, 30.15], [1.92, 9.64, 47.18], [1.91, 6.87, 47.04], [1.92, 6.89, 44.45], [1.91, 9.64, 44.51], [1.92, 9.65, 41.67], [1.92, 6.89, 41.67], [1.92, 6.89, 38.91], [1.92, 9.65, 38.91], [1.92, 9.65, 36.15], [1.92, 6.89, 36.15], [1.91, 6.92, 33.39], [1.96, 9.65, 33.35], [-0.65, 7.08, 30.43], [1.87, 6.85, 30.89], [-3.6, 4.12, 47.18], [4.67, 9.63, 47.04], [4.68, 9.65, 44.45], [-3.61, 4.12, 44.51], [-3.6, 4.13, 41.67], [4.68, 9.65, 41.67], [4.68, 9.65, 38.91], [-3.6, 4.13, 38.91], [-3.6, 4.13, 36.15], [4.68, 9.65, 36.15], [4.67, 9.65, 33.28], [-3.54, 4.13, 33.15], [1.75, 9.72, 30.57], [4.49, 9.66, 30.17], [-0.84, 6.88, 47.18], [-0.85, 4.11, 47.04], [-0.84, 4.13, 44.45], [-0.85, 6.88, 44.51], [-0.84, 6.89, 41.67], [-0.84, 4.13, 41.67], [-0.84, 4.13, 38.91], [-0.84, 6.89, 38.91], [-0.84, 6.89, 36.15], [-0.84, 4.13, 36.15], [-0.85, 4.13, 33.26], [-0.94, 6.85, 33.23], [-3.81, 4.13, 30.35], [-0.61, 4.11, 30.27], [4.68, 6.88, 47.18], [-3.61, 12.39, 47.04], [-3.6, 12.41, 44.45], [4.67, 6.88, 44.51], [4.68, 6.89, 41.67], [-3.6, 12.41, 41.67], [-3.6, 12.41, 38.91], [4.68, 6.89, 38.91], [4.68, 6.89, 36.15], [-3.6, 12.41, 36.15], [-3.57, 12.41, 33.5], [4.68, 6.93, 33.27], [2.06, 4.11, 30.78], [-3.54, 12.4, 30.97], [-0.84, 1.36, 47.18], [-0.85, 15.15, 47.04], [-0.84, 15.17, 44.45], [-0.85, 1.37, 44.51], [-0.84, 1.37, 41.67], [-0.84, 15.17, 41.67], [-0.84, 15.17, 38.91], [-0.84, 1.37, 38.91], [-0.84, 1.37, 36.15], [-0.84, 15.17, 36.15], [-0.86, 15.18, 33.41], [-0.94, 1.4, 33.23], [4.68, 6.65, 30.59], [-0.89, 15.12, 30.86], [1.92, 4.12, 47.18], [-6.37, 9.63, 47.04], [-6.36, 9.65, 44.45], [1.91, 4.12, 44.51], [1.92, 4.13, 41.67], [-6.36, 9.65, 41.67], [-6.36, 9.65, 38.91], [1.92, 4.13, 38.91], [1.92, 4.13, 36.15], [-6.36, 9.65, 36.15], [-6.37, 9.62, 33.4], [1.88, 4.12, 33.44], [-0.68, 1.18, 30.44], [-6.42, 9.63, 30.89]], "relaxed_positions_A": [[-0.0, 0.01, 6.58], [0.0, 5.82, 6.78], [-0.0, 2.47, 6.78], [-6.21, 10.35, 8.21], [2.07, 6.21, 8.21], [2.09, 4.14, 9.58], [-2.09, 4.14, 9.58], [0.0, 0.0, 11.18], [0.0, 4.14, 11.18], [0.0, 6.21, 12.78], [0.0, 2.07, 12.78], [2.07, 2.07, 14.13], [2.07, 6.21, 14.13], [2.07, 4.14, 15.47], [-2.07, 4.14, 15.47], [0.0, 0.0, 17.08], [0.0, 4.14, 17.08], [0.0, 6.21, 18.68], [0.0, 2.07, 18.68], [2.07, 2.07, 20.02], [2.07, 6.21, 20.02], [2.07, 4.14, 21.37], [-2.07, 4.14, 21.37], [0.0, 0.0, 22.97], [0.0, 4.14, 22.97], [0.07, 6.21, 24.57], [0.07, 2.07, 24.57], [-6.2, 10.31, 26.04], [2.08, 6.25, 26.04], [2.22, 4.14, 27.42], [-2.53, 4.14, 27.13], [-0.26, 4.13, 28.23], [-4.14, 4.15, 6.58], [-4.14, 9.96, 6.78], [-4.14, 6.61, 6.78], [-2.07, 6.21, 8.21], [-2.07, 10.35, 8.21], [-2.05, 8.28, 9.58], [-6.23, 8.28, 9.58], [-4.14, 4.14, 11.18], [-4.14, 8.28, 11.18], [-4.14, 10.35, 12.78], [-4.14, 6.21, 12.78], [-2.07, 6.21, 14.13], [-2.07, 10.35, 14.13], [-2.07, 8.28, 15.47], [-6.21, 8.28, 15.47], [-4.14, 4.14, 17.08], [-4.14, 8.28, 17.08], [-4.14, 10.35, 18.68], [-4.14, 6.21, 18.68], [-2.07, 6.21, 20.02], [-2.07, 10.35, 20.02], [-2.07, 8.28, 21.37], [-6.21, 8.28, 21.37], [-4.14, 4.14, 22.97], [-4.14, 8.28, 22.97], [-4.19, 10.33, 24.57], [-4.12, 6.23, 24.51], [-2.03, 6.24, 25.83], [-2.19, 10.29, 25.98], [-1.69, 8.22, 27.31], [-6.39, 8.18, 27.43], [-3.98, 7.49, 28.18], [4.14, 4.15, 6.58], [4.14, 9.96, 6.78], [4.14, 6.61, 6.78], [-2.07, 14.49, 8.21], [6.21, 10.35, 8.21], [6.23, 8.28, 9.58], [2.05, 8.28, 9.58], [4.14, 4.14, 11.18], [4.14, 8.28, 11.18], [4.14, 10.35, 12.78], [4.14, 6.21, 12.78], [6.21, 6.21, 14.13], [6.21, 10.35, 14.13], [6.21, 8.28, 15.47], [2.07, 8.28, 15.47], [4.14, 4.14, 17.08], [4.14, 8.28, 17.08], [4.14, 10.35, 18.68], [4.14, 6.21, 18.68], [6.21, 6.21, 20.02], [6.21, 10.35, 20.02], [6.21, 8.28, 21.37], [2.07, 8.28, 21.37], [4.14, 4.14, 22.97], [4.14, 8.28, 22.97], [4.16, 10.33, 24.51], [4.09, 6.23, 24.58], [6.09, 6.27, 25.97], [-2.03, 2.04, 25.83], [6.59, 8.34, 27.3], [1.89, 8.38, 27.43], [4.3, 9.05, 28.19], [-0.0, 8.29, 6.58], [0.0, 14.1, 6.78], [-0.0, 10.75, 6.78], [2.07, 10.35, 8.21], [2.07, 14.49, 8.21], [2.09, 12.42, 9.58], [-2.09, 12.42, 9.58], [0.0, 8.28, 11.18], [0.0, 12.42, 11.18], [0.0, 14.49, 12.78], [0.0, 10.35, 12.78], [2.07, 10.35, 14.13], [-6.21, 6.21, 14.13], [2.07, 12.42, 15.47], [-2.07, 12.42, 15.47], [0.0, 8.28, 17.08], [0.0, 12.42, 17.08], [0.0, 14.49, 18.68], [0.0, 10.35, 18.68], [2.07, 10.35, 20.02], [-6.21, 6.21, 20.02], [2.07, 12.42, 21.37], [-2.07, 12.42, 21.37], [0.0, 8.28, 22.97], [0.0, 12.42, 22.97], [-0.03, 14.46, 24.62], [-0.03, 10.37, 24.62], [2.13, 10.31, 25.9], [-6.15, 6.25, 25.9], [2.44, 12.42, 27.31], [-2.5, 12.42, 27.4], [-0.04, 12.42, 26.98], [-0.85, 12.4, 47.18], [-0.85, 9.63, 47.05], [-0.85, 9.65, 44.45], [-0.86, 12.4, 44.51], [-0.85, 12.41, 41.68], [-0.85, 9.65, 41.68], [-0.85, 9.65, 38.91], [-0.85, 12.41, 38.91], [-0.85, 12.41, 36.15], [-0.85, 9.65, 36.15], [-0.86, 9.64, 33.42], [-0.85, 12.41, 33.4], [-3.57, 9.87, 30.59], [-0.9, 9.67, 30.89], [-6.37, 6.88, 47.18], [1.91, 12.39, 47.05], [1.91, 12.41, 44.45], [-6.38, 6.88, 44.51], [-6.37, 6.89, 41.68], [1.91, 12.41, 41.68], [1.91, 12.41, 38.91], [-6.37, 6.89, 38.91], [-6.37, 6.89, 36.15], [1.91, 12.41, 36.15], [1.93, 12.41, 33.42], [-6.32, 6.88, 33.35], [-0.83, 12.42, 30.65], [1.93, 12.4, 30.92], [-3.61, 9.64, 47.18], [-3.61, 6.87, 47.05], [-3.61, 6.89, 44.45], [-3.62, 9.64, 44.51], [-3.61, 9.65, 41.68], [-3.61, 6.89, 41.68], [-3.61, 6.89, 38.91], [-3.61, 9.65, 38.91], [-3.61, 9.65, 36.15], [-3.61, 6.89, 36.15], [-3.61, 6.89, 33.27], [-3.6, 9.61, 33.28], [-6.52, 6.84, 30.58], [-3.79, 6.87, 30.19], [1.91, 9.64, 47.18], [1.91, 6.87, 47.05], [1.91, 6.89, 44.45], [1.9, 9.64, 44.51], [1.91, 9.65, 41.68], [1.91, 6.89, 41.68], [1.91, 6.89, 38.91], [1.91, 9.65, 38.91], [1.91, 9.65, 36.15], [1.91, 6.89, 36.15], [1.91, 6.91, 33.4], [1.96, 9.65, 33.34], [-0.67, 7.07, 30.45], [1.87, 6.85, 30.9], [-3.61, 4.12, 47.18], [4.67, 9.63, 47.05], [4.67, 9.65, 44.45], [-3.62, 4.12, 44.51], [-3.61, 4.13, 41.68], [4.67, 9.65, 41.68], [4.67, 9.65, 38.91], [-3.61, 4.13, 38.91], [-3.61, 4.13, 36.15], [4.67, 9.65, 36.15], [4.66, 9.65, 33.27], [-3.53, 4.13, 33.16], [1.76, 9.72, 30.59], [4.49, 9.67, 30.19], [-0.85, 6.88, 47.18], [-0.85, 4.11, 47.05], [-0.85, 4.13, 44.45], [-0.86, 6.88, 44.51], [-0.85, 6.89, 41.68], [-0.85, 4.13, 41.68], [-0.85, 4.13, 38.91], [-0.85, 6.89, 38.91], [-0.85, 6.89, 36.15], [-0.85, 4.13, 36.15], [-0.84, 4.13, 33.26], [-0.94, 6.85, 33.23], [-3.79, 4.13, 30.37], [-0.61, 4.12, 30.3], [4.67, 6.88, 47.18], [-3.61, 12.39, 47.05], [-3.61, 12.41, 44.45], [4.66, 6.88, 44.51], [4.67, 6.89, 41.68], [-3.61, 12.41, 41.68], [-3.61, 12.41, 38.91], [4.67, 6.89, 38.91], [4.67, 6.89, 36.15], [-3.61, 12.41, 36.15], [-3.57, 12.41, 33.5], [4.67, 6.93, 33.28], [2.06, 4.11, 30.77], [-3.54, 12.4, 30.98], [-0.85, 1.36, 47.18], [-0.85, 15.15, 47.05], [-0.85, 15.17, 44.45], [-0.86, 1.37, 44.51], [-0.85, 1.37, 41.68], [-0.85, 15.17, 41.68], [-0.85, 15.17, 38.91], [-0.85, 1.37, 38.91], [-0.85, 1.37, 36.15], [-0.85, 15.17, 36.15], [-0.86, 15.18, 33.42], [-0.94, 1.4, 33.23], [4.68, 6.66, 30.59], [-0.9, 15.13, 30.89], [1.91, 4.12, 47.18], [-6.37, 9.63, 47.05], [-6.37, 9.65, 44.45], [1.9, 4.12, 44.51], [1.91, 4.13, 41.68], [-6.37, 9.65, 41.68], [-6.37, 9.65, 38.91], [1.91, 4.13, 38.91], [1.91, 4.13, 36.15], [-6.37, 9.65, 36.15], [-6.37, 9.62, 33.4], [1.89, 4.12, 33.44], [-0.69, 1.18, 30.46], [-6.42, 9.65, 30.91]], "largest_force_eV_per_A": 0.03}, "notes_on_the_results": {"known_limit": "Our DFT code often warns that a k-mesh, which is shifted off Γ, lacks the crystal's symmetry. For 107 bulk crystals with that warning, the HSE06 gaps were within 0.1 eV of VASP's. Its effect on the slabs is untested. ", "warnings": ["AlInAs₂'s bare levels, and so the dipole, are those of its partly filled plane, and may be far from a real surface's. So may the line-up, where the crystals hardly bond.", "The joined cell has rearranged, moving an atom of In in AlInAs₂ by 1.9 Å, and another search could end elsewhere.", "Alone, the slab of AlInAs₂ has rearranged, moving an atom of In by 1.2 Å. Its bare levels are that slab's, and the work is measured against it."]}, "run_times": ["structure search with the learned potential PET-MAD and D3 (254 atoms): 464 s on 16 vCPUs (AMD EPYC).", "r²SCAN+rVV10 potentials and edges of a bulk crystal in our DFT code, 2 runs (2 to 4 atoms): 4 s each on 16 vCPUs (AMD EPYC).", "HSE06 band edges of a bulk crystal in our DFT code, 2 runs (2 to 4 atoms): 5 to 7 s each on 16 vCPUs (AMD EPYC).", "r²SCAN+rVV10 relaxation of a slab in our DFT code, 3 runs (126 to 254 atoms): 237 to 1,514 s each on 16 vCPUs (Intel Xeon).", "r²SCAN+rVV10 single point of a slab in our DFT code, 3 runs (126 to 254 atoms): 98 to 454 s each on 16 vCPUs (Intel Xeon)."]}